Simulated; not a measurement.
{"formula": "CaV2O2F8", "space_group": "C2/m", "property": "lattice thermal conductivity", "of": {"temperature_K": 300}, "method": {"name": "harmonic phonons by finite displacements in r²SCAN+rVV10", "program": "Our DFT code for the forces and phonopy 4.13 for the interpolation, with our own scripts for the force constants and sums", "known_error": "In our tests of r²SCAN, 11 of 136 crystals with a measured structure had an imaginary mode, and in 7 crystals whose lowest mode was at 20i to 73i cm⁻¹, VASP's lay within 9 cm⁻¹ of it."}, "notes": ["The remaining notes are on the crystal's structure and ground state.", "In our tests on thirteen oxides of pentavalent V, the gap in r²SCAN was from 13% narrower than the measured one to 30% wider, and more often wider."], "caution": "Some of these results are doubtful; see the notes after them.", "structure": {"cell": {"a": 7.203, "b": 7.286, "c": 7.346, "beta": 114.72}, "sites": [["Ca", "2a", 0, 0, 0], ["V", "4i", 0.3471, 0, 0.7496], ["O", "4i", 0.3286, 0, 0.5317], ["F", "4i", 0.0877, 0, 0.7233], ["F", "4i", 0.3722, 0, 0.0897], ["F", "8j", 0.1428, 0.2565, 0.1939]], "relaxed_in": "r²SCAN+rVV10", "starting_structure": "a guess, made by putting other elements into another crystal's structure, and relaxing or resizing it with learned potentials"}, "values": {"conductivity_W_per_m_K": null}, "ground_state": {"method": "r²SCAN+rVV10", "program": "our DFT code", "energy_above_hull_meV_per_atom": 0, "magnetic_order": "none"}, "notes_on_the_results": {"notes": ["No conductivity was calculated, since the Boltzmann equation needs every phonon to be real.", "There are imaginary modes at 2 of the 6 wavevectors that were calculated. The lowest calculated mode is 48i cm⁻¹ at Γ. It has 91% of its kinetic energy on F. F moves furthest. So the crystal would distort at 0 K, unless zero-point motion prevents it. Heat can make such a structure stable, which harmonic phonons can't show."]}, "run_times": {"this_property": ["Our DFT code, r²SCAN+rVV10 single point, 27 runs (13 atoms, 72 k-points): 12 to 21 s each on 4 vCPUs (AMD EPYC), summing to 7.5 min.", "Our DFT code, r²SCAN+rVV10 single point, 81 runs (26 atoms, 36 k-points): 7 to 17 s each on 16 vCPUs, summing to 15 min.", "Our DFT code, r²SCAN DFPT permittivity and Born charges with their ground state (13 atoms, 75 k-points, further k-points of its own for the field's response): 14 s on 16 vCPUs (AMD EPYC).", "phonopy, phonon spectrum and thermal properties from given force constants (13 atoms): 5 s on 4 vCPUs (AMD EPYC).", "phonopy, phonon density of states from given force constants (13 atoms): 2 s on 4 vCPUs (AMD EPYC).", "Together these used 4.6 vCPU-hours."]}}